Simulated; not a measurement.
{"reaction": "RhCl(CO) + Cl2 → RhCl3(CO)", "what": "Oxidative addition in the gas: the metal inserts into the Cl–Cl bond of Cl2.", "about": "One reaction of two uncharged molecules in the gas. The first is a precursor for atomic layer or chemical vapour deposition, a fragment of one or the product of its earlier exchanges, and the other a co-reactant, etchant, by-product or radical that it may meet. Such reactions run where doses overlap, and are only analogues of those on a surface. The reaction was listed by rule, so the same pair may react faster in another way, and its molecules may never have been made. Each is taken as a monomer, though some, such as BH3 and many of Al's, dimerise. Formulas show which atoms are joined, and no multiple bonds.", "method": {"program": "PySCF 2.15.1, in Gaussian basis sets with density fitting. Elements beyond Kr have scalar-relativistic core potentials, and lighter ones no relativity.", "search": "The learned potential OrbMol-v2 searched each molecule's shapes, conformers and spins. It sought the path from random guesses with the bonds half made, and by drawing the free molecules together, and followed each saddle down on both sides. Isomers of one complex are taken to interconvert freely.", "structures": "The lowest few forms of each molecule and the lowest path's saddles were relaxed in ωB97X-D3(BJ), in def2-TZVP with def2-SVP on C and H. So were that path's intermediates, and the reactants' complex and the deepest one where the potential binds them by over 34 kJ/mol, in one whole spin. That functional also gave the harmonic vibrations (by finite differences), the dipoles, the Mayer bond orders and the Hirshfeld charges, whose free atoms are spherical, spin-restricted Hartree–Fock ones.", "energies": "Single points on those structures in def2-TZVPD, with no counterpoise correction. ωB97M-V is the main method, and each molecule has the spin that is lowest in it. Open shells are unrestricted, and so is a singlet saddle, pair's complex or molecule with a partly filled d shell, where ωB97X-D3(BJ) finds that lower. Those states were tested for stability only in that functional, from which the others start. The d⁰ molecules of Cr, Ru and Os were tested too, unless a doubt says otherwise, but are taken as open shells only where all four functionals prefer that by 8 kJ/mol or more, since exact exchange favours it. Other singlet molecules are restricted and untested. r²SCAN has no exact exchange, and usually puts barriers too low. Spin–orbit coupling is left out, but for the levels of free O, OH and halogen atoms, which are from separate first-order PBE0 runs in our DFT code.", "CCSD(T)": "On restricted Hartree–Fock orbitals with a frozen core, in def2-TZVPP, plus MP2's change on going to def2-QZVPP. It isn't extrapolated to a complete basis. Transition metals' outer s and p shells, and the d shells of Ga to Br and In to I, are correlated in these valence bases with no counterpoise correction, which overbinds their saddles and complexes (by up to 26 kJ/mol, or 39%, in a few tests in MP2).", "thermal_terms": "Ideal gases at 1 bar, of rigid rotors with unscaled harmonic vibrations, each in one conformer. The entropy of modes under about 100 cm⁻¹ is damped by Grimme's formula. All the methods share these terms."}, "known_errors": ["Against measurements on small molecules, ωB97M-V missed three of our five marks. Its reaction enthalpies are off by 7 kJ/mol on average (8%) in 27 cases with no transition metal, which passed, and by 20 (24%) in 14 with one, which missed. Its 16 rates of abstraction are off threefold on average, which passed. Its 12 other rates are off twentyfold, and their changes between like cases by 106%, which missed. The worst are its only two of transition metals: Ti(NMe2)4 with NH3 is ten million times too slow, for no known reason, and Fe(CO)4 with H2, which changes spin, 20,000 times too fast. Its 20 activation energies are off by 7 kJ/mol (42%), which missed. In that order CCSD(T), which lacks that Ti case, is off by 6%, 16%, elevenfold, eightfold and 21%. Four more cases have no calculated rate. Nearly all the rates are of silanes and germanes, and none is of Mo, W, Ru, Rh or Ir, nor of an exchange between centres, a silylation, an addition to an oxo or a transfer of O.", "In 47 random cases with a rate, most of them small, a separate search from other random starts gave one over ten times higher in 1 (2%), by 300,000 times, and over ten times lower in 2.", "DFT refines only the potential's lowest saddle for a stage, unless that fails. "], "molecules": {"RhCl(CO)": {"spin": "triplet", "other_spins_over_it_kJ_mol": {"singlet, as one determinant that mixes spins (⟨S²⟩ is 0.80 in ωB97M-V), so the pure spin's gap can be twice this": {"ωB97M-V": 21.3, "PW6B95-D3(BJ)": 18.3, "PBE0-D3(BJ)": 21.6, "r²SCAN-D4": 25.5}}, "charges_e": ["Rh +0.40"], "dipole_D": 4.34, "symmetry_number": 1}, "Cl2": {"spin": "singlet", "reacting_bonds": ["Cl–Cl 1.98 Å, order 1.10"], "charges_e": ["Cl -0.00"], "dipole_D": 0.0, "symmetry_number": 2}, "RhCl3(CO)": {"spin": "singlet", "other_spins_over_it_kJ_mol": {"triplet": {"ωB97M-V": 27.6, "PW6B95-D3(BJ)": 18.9, "PBE0-D3(BJ)": 17.2, "r²SCAN-D4": 8.3}}, "reacting_bonds": ["Rh–Cl 2.25 Å, order 0.97"], "charges_e": ["Rh +0.51"], "dipole_D": 1.92, "symmetry_number": 1}}, "the_parted_bond_in_the_product": "Cl–Cl 4.47 Å, order 0.11", "reaction_enthalpy_at_298_K_kJ_mol": {"ωB97M-V": -184.4, "PW6B95-D3(BJ)": -198.3, "PBE0-D3(BJ)": -201.0, "r²SCAN-D4": -252.2, "CCSD(T)": -214.1, "range": "67.8 kJ/mol, 32% of their mean size", "signs": "agree"}, "of_which_zero_point_kJ_mol": 5.8, "reaction_entropy_at_298_K_J_mol_K": -141.1, "ωB97M-V_reaction_free_energy_at_1_bar_kJ_mol": {"100 °C": -131.6, "200 °C": -117.2, "300 °C": -103.0, "400 °C": -88.8}, "paths": [{"whole_spin": "singlet", "tries": 64, "path": "The lowest found, which DFT didn't confirm whole, so it has no rate. A lower one may exist.", "stages": [{"saddle_between": "an intermediate that of the reacting bonds has only the two new Rh–Cl and the product, by descents in DFT", "imaginary_mode_cm-1": "23i", "enthalpy_over_the_free_reactants_at_298_K_kJ_mol": {"ωB97M-V": -48.0, "PW6B95-D3(BJ)": -66.8, "PBE0-D3(BJ)": -68.0, "r²SCAN-D4": -112.0, "range": "64.0 kJ/mol, 87% of their mean size", "signs": "agree"}, "of_which_zero_point_kJ_mol": 2.1, "entropy_at_298_K_J_mol_K": -131.8, "parting": ["Cl–Cl 2.67 Å, order 0.29"], "forming": ["Rh–Cl 2.24 Å, order 0.88", "Rh–Cl 3.45 Å, order 0.08"], "charge_on_the_first_reactants_atoms_e": 0.3, "spin_on_them": -0.88, "structure_Å": "Rh 0.00 0.00 0.00; C -1.33 1.09 0.63; O -2.14 1.76 1.02; Cl 1.18 1.66 -0.85; Cl -0.92 -1.88 0.81; Cl 0.13 -1.31 3.19"}]}, {"whole_spin": "triplet", "tries": 240, "path": "The lowest found, which DFT didn't confirm whole, so it has no rate. A lower one may exist.", "stages": [{"no_saddle_in_DFT": "The potential has one between the reactants' complex and the product. DFT converged one from it, but its descents didn't reach those minima.", "electronic_energy_of_the_potentials_saddle_over_the_free_reactants_kJ_mol": {"ωB97M-V": 15.8, "PW6B95-D3(BJ)": 15.9, "PBE0-D3(BJ)": 18.9, "r²SCAN-D4": -8.5, "range": "27.4 kJ/mol, 185% of their mean size", "signs": "differ"}}], "lowest_complexes_found": [{"what": "the reactants' complex", "enthalpy_over_the_free_reactants_at_298_K_kJ_mol": {"ωB97M-V": -29.7, "PW6B95-D3(BJ)": -31.1, "PBE0-D3(BJ)": -32.6, "r²SCAN-D4": -44.6, "range": "14.9 kJ/mol, 43% of their mean size", "signs": "agree"}, "entropy_at_298_K_J_mol_K": -109.6, "parting": ["Cl–Cl 1.99 Å, order 1.06"], "forming": ["Rh–Cl 2.64 Å, order 0.27", "Rh–Cl 3.93 Å, order 0.03"], "charge_on_the_first_reactants_atoms_e": -0.1, "spin_on_them": 1.92}]}], "doubts": ["Some of these results are doubtful; see the notes after them."], "notes_on_the_results": {"doubts": ["The singlet saddle mixes spins (⟨S²⟩ is 0.94 in ωB97M-V, for 0), so one determinant describes it poorly, and nothing was projected out.", "DFT didn't confirm the potential's lowest saddle for a stage of the singlet path, so the one given is from its next, which was up to 39 kJ/mol higher.", "In DFT the singlet path stops at an intermediate, and the rest of the way wasn't followed, so a higher saddle may have been missed.", "On the potential the triplet saddle's descent towards the products stops in a strained form, about 124 kJ/mol over them. The way between the two wasn't sought, so the barrier may be higher."]}, "run_times": ["search over shapes, conformers and spins, with the learned potential OrbMol-v2, 3 runs (2 to 6 atoms): 12 to 22 s each on 4 vCPUs (AMD EPYC, Intel Xeon).", "ωB97X-D3(BJ) relaxations and vibrations, and single points in four functionals, in PySCF, 2 runs (4 to 6 atoms): 345 to 4,201 s each on 16 vCPUs (AMD EPYC, Intel Xeon).", "ωB97X-D3(BJ) relaxations and vibrations, and single points in four functionals, in PySCF (2 atoms): 15 s on 4 vCPUs (Intel Xeon).", "search for a reaction's path, with the learned potential OrbMol-v2, 3 runs (6 atoms): 111 to 297 s each on 16 vCPUs (AMD EPYC).", "ωB97X-D3(BJ) saddle search and vibrations, and single points in four functionals, in PySCF, 2 runs (6 atoms): 6,609 to 6,961 s each on 8 vCPUs (AMD EPYC).", "ωB97X-D3(BJ) relaxation of a complex, its vibrations, and single points in four functionals, in PySCF (6 atoms): 1,007 s on 8 vCPUs (AMD EPYC).", "CCSD(T) in a triple-zeta basis, and MP2 in that and a quadruple-zeta one, in PySCF, 2 runs (4 to 6 atoms): 470 to 997 s each on 8 vCPUs (AMD EPYC, Intel Xeon).", "CCSD(T) in a triple-zeta basis, and MP2 in that and a quadruple-zeta one, in PySCF (2 atoms): 20 s on 4 vCPUs (AMD EPYC)."]}